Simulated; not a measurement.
{"formula": "Pd3Te4", "space_group": "R-3m", "property": "orbital make-up of the electronic states", "method": {"name": "r²SCAN+rVV10, with Löwdin's projections of the states", "program": "our DFT code", "known_error": "In our tests on 61 crystals, our DFT code and VASP agreed within 0.05 eV on a centre and 1 point on a share nine times in ten, but another choice of orbitals often changes a share by 10 to 60% of itself, and typically moves a centre by 0.1 eV, or by 0.3 for an early metal's d and 0.7 for a metal's p."}, "notes": ["Our DFT code projects the states on free atoms' orbitals, made orthogonal by Löwdin's method, and our own script averages over energy, so counts and shares are approximate.", "A shell's centre is the mean energy of the middle 80% of its filled states, over all its element's atoms, and its marks are the means around their 10% and 90% points. Its count includes its share of the bonds, so a formally empty shell has one too.", "Energies are from the Fermi level, and states are counted down to −12 eV, or −17 for Te 5s and Te 5p. A shell may have gaps between its marks, so its centre is a mean and needn't be a level. Weight in a distant band can pull a mark far out, and the centre too.", "Densities of states are of both spins, and are converged to about 5%, except beside narrow peaks and in dips. Those at the Fermi level are averaged over about 0.1 eV, so beside a steep edge they take in its tail.", "The rest of the states lies in shells that aren't named, such as most elements' outer s, or in no orbital, as between the atoms. Most metals' empty p shells aren't projected on, so their neighbours' counts and shares take in part of that weight.", "These states are calculated without spin–orbit coupling, which would split Te 5p."], "caution": "The crystal's structure or ground state is in some doubt; see the notes after the results.", "structure": {"cell": {"a": 4.025, "c": 34.811}, "sites": [["Pd", "3a", 0, 0, 0], ["Pd", "6c", 0, 0, 0.147], ["Te", "6c", 0, 0, 0.2939], ["Te", "6c", 0, 0, 0.4454]], "relaxed_in": "r²SCAN+rVV10", "starting_structure": "a guess, made by putting other elements into another crystal's structure, and relaxing or resizing it with learned potentials"}, "values": {"filled_shells": {"Pd 4d": {"electrons_per_atom": 9.2, "centre_eV": -3.44, "lower_mark_eV": -5.2, "upper_mark_eV": -1.8}, "Te 5s": {"electrons_per_atom": 1.9, "centre_eV": -11.6, "lower_mark_eV": -12.7, "upper_mark_eV": -6.4}, "Te 5p": {"electrons_per_atom": 4.1, "centre_eV": -3.39, "lower_mark_eV": -5.8, "upper_mark_eV": -0.7}}, "states_at_the_fermi_level_per_eV_per_atom": 0.38, "mean_states_per_eV_per_atom_in_ranges_from_the_fermi_level": {"−1.5 to 0 eV": 0.54, "−0.3 to 0 eV": 0.4, "0 to 0.3 eV": 0.38, "0 to 1.5 eV": 0.52}, "shares_at_the_fermi_level_percent": {"Te 5p": 65, "Pd 4d": 25, "Te 5s": 4, "the rest": 6}, "states_at_the_fermi_level_per_eV_per_atom_of_its_element": {"Pd 4d": 0.22, "Te 5s": 0.024, "Te 5p": 0.43}}, "ground_state": {"method": "r²SCAN+rVV10", "program": "our DFT code", "energy_above_hull_meV_per_atom": 32, "magnetic_order": "none"}, "notes_on_the_results": {"notes": ["Within 1.5 eV of the Fermi level the density of states, per eV and atom and averaged over about 0.1 eV, is highest (0.71) at +0.80 eV. Within 1.5 eV of the Fermi level it is lowest (0.36) at +0.35 eV.", "The remaining notes are on the crystal's structure and ground state.", "Another structure of this formula, one built by analogy with a form of Ni₃Te₄, in space group C2/m, lies 20 meV per atom below the crystal."]}, "run_times": {"this_property": ["Our DFT code, r²SCAN+rVV10 single point with density of states (7 atoms, 10×10×10 k-mesh, 19×19×19 k-mesh for the density of states): 36 s on 16 vCPUs (AMD EPYC)."]}}